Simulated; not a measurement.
{"material": "amorphous Si₆₂Al₃₃La₅ oxide", "family": "silicate, aluminate and oxynitride glasses", "design": {"Al": 33, "Mg": 0, "Sr": 0, "La": 5, "Y": 0, "Sc": 0, "Ta": 0, "Ti": 0, "nitrogen": 0}, "nominal_atomic_percent": {"Si": 22.06, "Al": 11.74, "La": 1.78, "O": 64.41}, "method": "One small cell of this glass, which a learned potential quenched from the melt. r²SCAN in the DFT code relaxed the atoms without spin, in a cell whose volume the potential had set, and HSE06 was run on the result. A gap lies between a cell's highest filled and lowest empty levels at Γ, so tail and defect states count. The formation energy is from the elements' crystals and O₂ and N₂ molecules, with no correction. The quench is many orders of magnitude faster than any real melt's, and the glass has no hydrogen or pores, so a deposited film may be denser or lighter. This composition may crystallise or unmix when it is really melted.", "check_against_measurements": "None of these values has been checked against measurements.", "atoms_in_the_cell": {"Al": 9, "La": 1, "O": 51, "Si": 18}, "shows_crystalline_order": false, "formation_energy_ev_per_atom": -3.007, "r2scan_gap_ev": 4.287, "hse06_gap_ev": 5.724, "relaxation": {"converged": true, "steps": 9, "energy_change_ev": -0.095, "largest_force_left_ev_per_angstrom": 0.027}, "structure_from_the_learned_potential": {"cubic_cell_side_angstrom": 10.406, "positions_angstrom": {"Al": [[3.979, 1.475, 7.169], [8.544, 1.402, 4.152], [3.613, 1.381, 2.601], [9.987, 4.763, 1.589], [4.617, 3.278, 5.138], [1.967, 6.02, 3.629], [4.075, 4.018, 2.072], [6.849, 5.008, 5.396], [1.506, 9.942, 7.203]], "La": [[4.493, 7.535, 1.947]], "O": [[3.991, 1.951, 8.853], [4.207, 10.256, 6.592], [6.325, 9.074, 5.517], [1.871, 1.31, 7.117], [1.48, 4.016, 7.851], [6.699, 9.093, 1.906], [7.305, 1.007, 3.012], [5.001, 4.991, 5.476], [10.014, 0.408, 3.96], [8.001, 1.404, 5.793], [4.018, 8.987, 4.273], [0.177, 3.328, 0.92], [5.496, 2.19, 6.254], [7.285, 6.602, 5.562], [3.726, 5.377, 7.65], [6.858, 0.919, 0.383], [1.066, 8.462, 0.15], [8.575, 8.438, 6.74], [4.212, 2.835, 3.496], [1.595, 1.817, 9.848], [3.47, 2.507, 1.184], [1.671, 9.343, 5.548], [1.963, 7.775, 3.314], [3.0, 4.204, 9.901], [9.24, 2.969, 3.72], [9.283, 1.56, 9.806], [3.616, 7.861, 0.057], [10.34, 9.889, 7.87], [8.325, 8.395, 3.992], [0.656, 3.346, 5.578], [4.416, 7.5, 6.335], [3.226, 5.462, 2.55], [9.322, 7.759, 9.241], [1.386, 2.354, 3.298], [6.813, 4.397, 3.78], [7.405, 3.887, 6.555], [7.14, 1.902, 8.311], [8.278, 4.67, 1.568], [9.131, 8.225, 1.482], [6.948, 6.731, 2.413], [0.331, 0.738, 1.427], [5.549, 4.764, 1.529], [2.259, 0.085, 3.165], [0.056, 6.153, 0.753], [3.228, 2.936, 6.138], [1.85, 6.494, 8.998], [4.854, 0.321, 2.099], [0.539, 4.91, 3.304], [2.548, 5.843, 5.272], [2.457, 9.029, 8.333], [7.897, 9.873, 8.888]], "Si": [[3.86, 5.996, 6.177], [6.457, 0.339, 1.853], [0.738, 0.862, 2.962], [2.281, 8.006, 9.54], [1.692, 2.885, 6.707], [10.089, 7.622, 0.279], [3.026, 2.555, 9.972], [2.365, 9.086, 4.163], [4.749, 9.0, 5.782], [2.473, 5.072, 8.627], [7.805, 0.976, 9.462], [6.947, 5.038, 2.323], [0.323, 3.405, 4.016], [0.194, 1.888, 0.263], [7.111, 2.326, 6.738], [9.073, 8.991, 8.174], [7.653, 8.134, 5.478], [7.883, 8.106, 2.468]]}}, "structure_relaxed_by_dft": {"cubic_cell_side_angstrom": 10.406, "positions_angstrom": {"Al": [[3.989, 1.481, 7.164], [8.552, 1.375, 4.166], [3.611, 1.388, 2.593], [9.952, 4.753, 1.561], [4.633, 3.291, 5.139], [1.94, 6.03, 3.615], [4.056, 4.03, 2.06], [6.862, 5.026, 5.43], [1.504, 9.926, 7.205]], "La": [[4.508, 7.488, 1.908]], "O": [[3.995, 1.98, 8.84], [4.201, 10.258, 6.584], [6.333, 9.107, 5.515], [1.885, 1.294, 7.109], [1.505, 3.959, 7.87], [6.687, 9.088, 1.904], [7.312, 0.997, 3.018], [5.004, 5.0, 5.497], [10.036, 0.393, 3.974], [8.013, 1.392, 5.809], [4.025, 8.963, 4.268], [0.208, 3.335, 0.921], [5.512, 2.198, 6.257], [7.276, 6.632, 5.532], [3.696, 5.383, 7.647], [6.87, 0.916, 0.391], [1.061, 8.457, 0.139], [8.583, 8.457, 6.735], [4.214, 2.846, 3.487], [1.599, 1.8, 9.841], [3.475, 2.512, 1.169], [1.678, 9.313, 5.542], [1.974, 7.78, 3.274], [2.984, 4.219, 9.916], [9.251, 2.937, 3.704], [9.281, 1.569, 9.822], [3.614, 7.815, 0.029], [10.346, 9.886, 7.891], [8.322, 8.438, 3.995], [0.64, 3.331, 5.584], [4.425, 7.513, 6.35], [3.166, 5.45, 2.515], [9.322, 7.759, 9.239], [1.391, 2.353, 3.303], [6.802, 4.389, 3.817], [7.438, 3.891, 6.564], [7.143, 1.906, 8.317], [8.247, 4.65, 1.584], [9.116, 8.227, 1.474], [6.968, 6.732, 2.462], [0.342, 0.755, 1.435], [5.526, 4.828, 1.578], [2.27, 0.089, 3.16], [0.042, 6.158, 0.763], [3.231, 2.924, 6.112], [1.805, 6.475, 9.0], [4.866, 0.354, 2.094], [0.514, 4.907, 3.31], [2.56, 5.885, 5.242], [2.46, 8.982, 8.314], [7.909, 9.883, 8.887]], "Si": [[3.859, 6.014, 6.178], [6.471, 0.332, 1.855], [0.745, 0.863, 2.973], [2.266, 7.983, 9.534], [1.697, 2.863, 6.693], [10.076, 7.625, 0.275], [3.014, 2.57, 9.954], [2.38, 9.069, 4.163], [4.757, 9.001, 5.778], [2.452, 5.064, 8.626], [7.809, 0.978, 9.466], [6.943, 5.046, 2.361], [0.315, 3.405, 4.012], [0.198, 1.895, 0.266], [7.131, 2.328, 6.749], [9.075, 8.993, 8.18], [7.656, 8.16, 5.476], [7.878, 8.117, 2.476]]}}, "run_times": ["a learned potential's quench at 7 K/ps in LAMMPS, 4 melts to a run, 4 runs (399 atoms): 3,549 to 3,982 s each on 4 vCPUs (AMD EPYC).", "a learned potential's quench of 6 small cells in LAMMPS (79 atoms): 274 s on 4 vCPUs (AMD EPYC).", "r²SCAN relaxation, 6 runs (79 to 81 atoms): 25 to 67 s each on 16 vCPUs (AMD EPYC, Intel Xeon).", "r²SCAN single point, 6 runs (79 to 81 atoms): 6 to 11 s each on 16 vCPUs (AMD EPYC).", "HSE06 single point, 6 runs (79 to 81 atoms): 12 to 23 s each on 16 vCPUs (AMD EPYC)."]}